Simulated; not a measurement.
{"formula": "Ca2Mn2P2N", "space_group": "C2/m", "property": "Bader charges", "method": {"name": "r²SCAN, with Bader's analysis of the density", "program": "our DFT code", "known_error": "In our tests on over 100 crystals, our DFT code's and VASP's mean charges of an element differed by 0.01 e in the median, and by about 0.3 e at most, in perchlorates, where our DFT code's match a calculation with all the electrons."}, "notes": ["A Bader charge is not an oxidation state: in a salt it's usually smaller, and in an alloy it also counts how the atoms share the space.", "Our own script averages the atoms' charges, and gives any maximum of the density on a bond between two like atoms of a non-metal or metalloid to those atoms.", "Electrons between the atoms, as in an electride, count as an atom's unless the density has a maximum there.", "The remaining notes are on the crystal's structure and ground state.", "r²SCAN can give a metal moments that are too large, or that the real one lacks, and can choose the wrong order."], "structure": {"cell": {"a": 11.192, "b": 3.704, "c": 6.81, "beta": 122.34}, "sites": [["Ca", "4i", 0.4434, 0, 0.7042], ["Mn", "4i", 0.1859, 0, 0.0707], ["P", "4i", 0.1802, 0, 0.7128], ["N", "2a", 0, 0, 0]], "relaxed_in": "r²SCAN", "starting_structure": "a guess, made by putting other elements into a known structure and scaling its cell"}, "values": {"mean_charges_e": {"Ca": 1.45, "Mn": 0.86, "P": -1.47, "N": -1.68}, "mean_basin_volumes_Å3": {"Ca": 13.2, "Mn": 11.8, "P": 27.0, "N": 15.2}}, "ground_state": {"method": "r²SCAN", "program": "our DFT code", "energy_above_hull_meV_per_atom": 3, "magnetic_order": "antiferromagnetic"}, "run_times": {"this_property": ["Our DFT code, r²SCAN single point with Bader charges (14 atoms, 432 k-points, spin-polarised): 74 s on 16 vCPUs (AMD EPYC)."]}}